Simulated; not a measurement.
{"title": "A surface atom desorbs with its end groups (the surface: bare monoclinic HfO₂(001); the earlier steps: 4 × HBr on one Hf; what leaves with it: Br₄; the atom: Hf)", "sort": "a surface atom desorbs with its end groups", "series": [{"series": "A surface atom desorbs with its end groups (the earlier steps: 4 × HBr on one cation; what leaves with it: Br₄)", "what_changes": "the surface and its site", "here": "bare monoclinic HfO₂(001); Hf"}, {"series": "A surface atom desorbs with its end groups (the surface: bare monoclinic HfO₂(001); the earlier steps: 4 × HX on one Hf; what leaves with it: X₄; the atom: Hf)", "what_changes": "the halogen X", "here": "Br"}], "method": "The structures were to be converged with r²SCAN+rVV10 on a slab, in the DFT code, after any search for them with a learned potential.", "no_result": "The step wasn't searched, since the product of the earlier step *HfBr₂ + *O + HBr(g) → *HfBr₂–Br + *O–H rearranged as it relaxed. ", "run_times": ["search for the lowest product with the learned potential PET-MAD and D3(BJ), 4 runs (98 to 102 atoms): 316 to 523 s each on 16 vCPUs (AMD EPYC, Intel Xeon).", "r²SCAN+rVV10 relaxation, with the learned potential PET-MAD choosing the steps, 7 runs (96 to 102 atoms): 39 to 221 s each on 16 vCPUs (AMD EPYC, Intel Xeon).", "r²SCAN+rVV10 single point, with a search for lower electronic states, 7 runs (96 to 102 atoms): 68 to 136 s each on 16 vCPUs (AMD EPYC, Intel Xeon).", "r²SCAN+rVV10 relaxation of a molecule in the DFT code, with the learned potential PET-MAD choosing the steps (2 atoms): 13 s on 8 vCPUs (AMD EPYC).", "r²SCAN+rVV10 single point of a molecule in the DFT code, with a search for lower electronic states (2 atoms): 16 s on 8 vCPUs (AMD EPYC)."]}